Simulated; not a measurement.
{"material": "I-4 BPO₄(100) on F-43m InSb(100)", "family": "junctions of semiconductors and insulators", "design": {"substrate": "InSb", "film": "BPO4", "fit": 1}, "method": "One abrupt interface between two stoichiometric slabs in vacuum, at 0 K, with the film strained to the substrate. Indices are on the axes of each space group's standard setting. Each crystal was relaxed beforehand in r²SCAN+rVV10 in VASP. The learned potential PET-MAD ranked its faces and endings, and with D3 chose the arrangement, and but for magnetic metals and some other magnets set the film's thinning and inner displacements and each slab's far face, which DFT holds as they are. r²SCAN+rVV10 in our DFT code (PAW, 480 eV, dipole correction) relaxed up to 6 Å on each side of the interface, and the same atoms of each slab alone, for up to three pairs of endings. The values are those of the pair with the highest work of separation less the cost of its two cuts, which is the potential's less what the bare slabs gain in DFT. Band edges are those of the unstrained bulk crystals in HSE06, plus any spin–orbit shift from r²SCAN in VASP, lined up by the atoms' potentials in each slab's middle, and followed to the interface along any field there.", "check_against_measurements": {"summary": "The valence offsets were compared with published measurements on 103 pairs, whatever face was measured, and the conduction offsets on 40, many of them derived from measured gaps. They were 0.91 and 0.93 eV off (root mean square). Half of the valence offsets were within 0.38 eV, but 19 missed by over 1 eV, and the worst by 3.9 eV. Sorted afterwards, those with a face that is said to be made neutral by a partly filled plane, or with a warning of a field, did no better than predicting no change, and those with a gap of over 6 eV were about 1.2 eV off. The work and the dipole are unchecked. About a fifth of the library was added after this comparison: most of its magnets, ordered alloys and semimetals, every crystal of over 24 atoms, and those with Pr, Nd or a noble gas.", "properties": {"valence offset": {"bar": "missed, with a mean error in a change of 0.92 eV, against a bar of 0.35 and 1.76 for predicting no change", "least_change_taken_as_resolved": "0.95 eV"}, "conduction offset": {"bar": "missed, with a mean error in a change of 0.70 eV, against a bar of 0.35 and 1.42 for predicting no change", "least_change_taken_as_resolved": "0.95 eV"}}}, "known_limit": "Our DFT code often warns that a k-mesh, which is shifted off Γ, lacks the crystal's symmetry. For 107 bulk crystals with that warning, the HSE06 gaps were within 0.1 eV of VASP's. Its effect on the slabs is untested.", "warnings": ["Nothing tests how far the two crystals would react in time, or whether this interface could be grown. Other faces, endings or oxygen contents can give very different values."], "caution": "Some of these results are doubtful; see the notes after them.", "substrate": {"formula": "InSb", "space_group": "F-43m", "lattice_lengths_A": [6.528, 6.528, 6.528], "face": "(100)", "cells_in_the_ending": 2, "outer_planes_before_relaxing": "In, Sb₂ at 1.6 Å", "on_the_relaxed_bare_face": "each element's outermost atom lies at a depth of 0.0 Å for In and 0.1 Å for Sb", "hse06_gap_eV": 0.09, "r2scan_rvv10_gap_without_spin_orbit_coupling_eV": 0.09, "spin_orbit_coupling_included": true, "bare_ionisation_energy_eV": 4.37, "bare_electron_affinity_eV": 4.29}, "film": {"formula": "BPO4", "space_group": "I-4", "lattice_lengths_A": [4.308, 4.308, 6.648], "face": "(100)", "cells_in_the_ending": 1, "outer_planes_before_relaxing": "O, O at 0.5 Å, BP at 1.1 Å, O at 1.7 Å (the cut goes through a plane of O₂, and leaves it partly filled, with O)", "on_the_relaxed_bare_face": "each element's outermost atom lies at a depth of 0.0 Å for O, 1.0 Å for P and 1.4 Å for B", "note": "The lattice lengths are the unstrained crystal's, and the bare levels the strained film's.", "hse06_gap_eV": 9.64, "r2scan_rvv10_gap_without_spin_orbit_coupling_eV": 8.28, "spin_orbit_coupling_included": false, "bare_ionisation_energy_eV": 11.69, "bare_electron_affinity_eV": 2.05}, "fit": "3 cells of BPO₄(100) on 4 of InSb(100), with [001] along [001], in 85.2 Å² and 218 atoms; the film is strained by +1.0% and −1.8% in the plane and +0.6% along its normal", "values": {"valence_offset_eV": -7.84, "conduction_offset_eV": 1.71, "work_of_separation_J_per_m2": 0.2, "shortest_distance_across_A": 2.68, "interface_dipole_eV": -0.52, "alignment": "straddling (type I), with the lower conduction edge in InSb and the higher valence edge in InSb"}, "standard_errors": {}, "definitions": {"valence_offset_eV": "The film's valence edge less the substrate's.", "conduction_offset_eV": "The film's conduction edge less the substrate's.", "work_of_separation_J_per_m2": "The energy to part the interface into two relaxed slabs, with the film still strained.", "shortest_distance_across_A": "The shortest distance between an atom of the substrate and one of the film.", "interface_dipole_eV": "How far joining raises the film's levels against the substrate's, from where a common vacuum level puts them."}, "search": ["the learned potential PET-MAD, with D3's dispersion, relaxed 32 placings of 2 pairs of endings, and has a work of separation of 0.54 J/m² for this one", "InSb(100) is made neutral by a partly filled outer plane, and ends, before relaxing and in 2 cells of its face, in In, Sb₂ at 1.6 Å", "BPO₄ ends, before relaxing and in one cell of its face, in O, O at 0.5 Å, BP at 1.1 Å, O at 1.7 Å (the cut goes through a plane of O₂, and leaves it partly filled, with O)"], "other_endings": ["in the same DFT with InSb ending in Sb, In₂ at 1.6 Å, which ranks 0.08 J/m² behind: valence offset −5.94 eV, conduction offset +3.61 eV, dipole +1.40 eV and work of separation 0.34 J/m², with a bare ionisation energy of 4.35 eV for InSb and O–In nearest across (its joined cell's furthest atom, of Sb, moved 2.07 Å; less sure, for a rearranged joined cell and a rearranged bare slab)"], "bonding": "shortest distance across 2.68 Å (O–In, the film's atom first); contacts within 1.17 times their covalent radii and 0.7 Å of both atoms' shortest: none", "structure": {"cell_A": [[4.616, 4.616, 0.0], [-9.231, 9.231, 0.0], [0.0, 0.0, 56.0]], "symbols": "In Sb Sb In In Sb Sb In In Sb Sb In In Sb Sb In In Sb Sb In In Sb Sb In In Sb Sb In In Sb Sb In In Sb Sb In In Sb Sb In In Sb Sb In In Sb Sb In In Sb Sb In In Sb Sb In O O B P O O O O B P O O O O B P O O O O B P O O O O B P O O O O B P O O O O B P O O O O B P O O O O B P O O O O B P O O O O B P O O O O B P O O O O B P O O O O B P O O O O B P O O O O B P O O O O B P O O O O B P O O O O B P O O O O B P O O O O B P O O O O B P O O O O B P O O O O B P O O O O B P O O O O B P O O O O B P O O", "substrate_atoms": 56, "positions_from_the_learned_potential_A": [[-2.29, 6.9, 6.97], [-0.36, 2.31, 6.95], [0.4, 6.92, 6.95], [-9.23, 9.23, 8.65], [0.0, 4.61, 8.64], [2.31, 4.6, 10.3], [-2.3, 4.63, 10.3], [-2.31, 6.92, 11.92], [-2.31, 2.31, 11.92], [0.0, 2.31, 13.55], [0.0, 6.92, 13.55], [-9.23, 9.23, 15.18], [0.0, 4.62, 15.18], [2.31, 4.62, 16.81], [-2.31, 4.62, 16.81], [-6.92, 11.54, 18.44], [-2.31, 2.31, 18.44], [-0.0, 2.31, 20.08], [0.0, 6.92, 20.08], [-9.23, 9.23, 21.71], [0.0, 4.62, 21.71], [2.31, 4.59, 23.33], [-2.29, 4.62, 23.29], [-6.91, 11.54, 25.08], [-2.3, 2.32, 24.95], [-0.03, 2.01, 26.66], [0.02, 7.41, 26.55], [-0.11, 4.74, 27.17], [-6.9, 11.52, 6.97], [-4.98, 6.92, 6.95], [-4.21, 11.54, 6.95], [-4.61, 4.61, 8.65], [-4.61, 9.23, 8.64], [-2.3, 9.22, 10.3], [-6.92, 9.24, 10.3], [-6.92, 11.54, 11.92], [-6.92, 6.92, 11.92], [-4.62, 6.92, 13.55], [-4.62, 11.54, 13.55], [-4.62, 4.62, 15.18], [-4.62, 9.23, 15.18], [-2.31, 9.23, 16.81], [-6.92, 9.23, 16.81], [-2.31, 6.92, 18.44], [-2.31, 11.54, 18.44], [-4.62, 6.92, 20.08], [-4.62, 11.54, 20.08], [-4.62, 4.62, 21.71], [-4.62, 9.23, 21.71], [-2.32, 9.26, 23.28], [-6.92, 9.27, 23.33], [-2.29, 6.95, 24.93], [-2.38, 11.55, 24.96], [-4.64, 6.45, 26.46], [-4.59, 11.81, 26.76], [-4.54, 9.08, 27.25], [-3.22, 7.68, 49.05], [-5.75, 7.77, 48.51], [-6.79, 7.92, 47.64], [-4.26, 7.49, 48.06], [-4.41, 5.99, 47.49], [-2.54, 11.44, 46.86], [-4.22, 8.34, 46.74], [-1.88, 8.37, 46.36], [-3.2, 8.52, 45.75], [-3.58, 11.25, 45.72], [-3.35, 9.86, 45.15], [-3.3, 7.54, 44.66], [-0.34, 9.19, 44.6], [-5.72, 7.6, 44.16], [-7.02, 7.77, 43.54], [-4.33, 7.39, 43.54], [-4.12, 6.01, 42.92], [-2.54, 11.38, 42.49], [-4.19, 8.43, 42.42], [-1.87, 8.39, 41.99], [-3.18, 8.55, 41.37], [-3.57, 11.24, 41.37], [-3.35, 9.85, 40.75], [-3.31, 7.53, 40.33], [-0.35, 9.2, 40.26], [-5.72, 7.62, 39.83], [-7.03, 7.78, 39.21], [-4.34, 7.39, 39.2], [-4.12, 6.01, 38.58], [-2.54, 11.38, 38.16], [-4.19, 8.43, 38.09], [-1.87, 8.39, 37.66], [-3.18, 8.55, 37.04], [-3.57, 11.24, 37.04], [-3.35, 9.85, 36.42], [-3.31, 7.53, 36.0], [-0.35, 9.2, 35.92], [-5.72, 7.62, 35.49], [-7.03, 7.8, 34.9], [-4.34, 7.4, 34.88], [-4.14, 6.02, 34.24], [-2.53, 11.39, 33.82], [-4.19, 8.44, 33.75], [-1.86, 8.41, 33.28], [-3.2, 8.56, 32.7], [-3.56, 11.23, 32.72], [-3.37, 9.86, 32.06], [-3.36, 7.53, 31.67], [-0.29, 9.19, 31.54], [-5.74, 7.31, 30.96], [-6.9, 8.0, 30.8], [-4.25, 7.45, 30.43], [-3.93, 5.99, 29.92], [-4.08, 8.51, 29.41], [-0.14, 4.6, 49.05], [-2.67, 4.69, 48.51], [-3.72, 4.84, 47.64], [-1.18, 4.41, 48.06], [-1.33, 2.91, 47.49], [0.54, 8.37, 46.86], [-1.14, 5.26, 46.74], [1.2, 5.29, 46.36], [-0.12, 5.45, 45.75], [-0.51, 8.17, 45.72], [-0.27, 6.78, 45.15], [-0.22, 4.46, 44.66], [2.74, 6.11, 44.6], [-2.64, 4.52, 44.16], [-3.95, 4.7, 43.54], [-1.25, 4.31, 43.54], [-1.04, 2.93, 42.92], [0.53, 8.3, 42.49], [-1.12, 5.35, 42.42], [1.21, 5.31, 41.99], [-0.11, 5.47, 41.37], [-0.49, 8.16, 41.37], [-0.27, 6.78, 40.75], [-0.24, 4.46, 40.33], [2.73, 6.12, 40.26], [-2.64, 4.54, 39.83], [-3.95, 4.7, 39.21], [-1.26, 4.31, 39.2], [-1.04, 2.93, 38.58], [0.53, 8.3, 38.16], [-1.12, 5.35, 38.09], [1.21, 5.31, 37.66], [-0.11, 5.47, 37.04], [-0.49, 8.16, 37.04], [-0.27, 6.78, 36.42], [-0.24, 4.46, 36.0], [2.73, 6.12, 35.92], [-2.64, 4.54, 35.49], [-3.95, 4.72, 34.9], [-1.26, 4.31, 34.88], [-1.06, 2.93, 34.24], [0.55, 8.32, 33.81], [-1.13, 5.34, 33.73], [1.18, 5.29, 33.29], [-0.14, 5.46, 32.69], [-0.48, 8.15, 32.71], [-0.29, 6.78, 32.05], [-0.29, 4.46, 31.62], [2.77, 6.08, 31.59], [-2.66, 4.22, 30.94], [-3.82, 4.92, 30.79], [-1.18, 4.27, 30.39], [-0.88, 2.8, 29.96], [-1.01, 5.18, 29.23], [-6.3, 10.76, 49.05], [0.4, 1.62, 48.51], [-0.64, 1.76, 47.64], [-7.33, 10.57, 48.06], [-7.49, 9.07, 47.49], [3.62, 5.29, 46.86], [1.94, 2.18, 46.74], [-4.95, 11.45, 46.36], [-6.28, 11.6, 45.75], [2.57, 5.09, 45.72], [2.81, 3.7, 45.15], [-6.37, 10.62, 44.66], [-3.42, 12.26, 44.6], [0.44, 1.44, 44.16], [-0.87, 1.62, 43.54], [-7.41, 10.47, 43.54], [-7.2, 9.08, 42.92], [3.61, 5.23, 42.49], [1.96, 2.27, 42.42], [-4.95, 11.46, 41.99], [-6.26, 11.62, 41.37], [2.58, 5.08, 41.37], [2.8, 3.7, 40.75], [-6.39, 10.61, 40.33], [-3.43, 12.27, 40.26], [0.44, 1.46, 39.83], [-0.88, 1.62, 39.21], [-7.42, 10.47, 39.2], [-7.2, 9.08, 38.58], [3.61, 5.23, 38.16], [1.96, 2.27, 38.09], [-4.95, 11.46, 37.66], [-6.26, 11.62, 37.04], [2.58, 5.08, 37.04], [2.8, 3.7, 36.42], [-6.39, 10.61, 36.0], [-3.43, 12.27, 35.92], [0.44, 1.46, 35.49], [-0.88, 1.63, 34.9], [-7.42, 10.47, 34.88], [-7.21, 9.09, 34.24], [3.61, 5.21, 33.84], [1.96, 2.26, 33.74], [-4.95, 11.47, 33.28], [-6.29, 11.6, 32.69], [2.58, 5.03, 32.74], [2.77, 3.68, 32.06], [-6.43, 10.58, 31.66], [-3.37, 12.27, 31.56], [0.42, 1.1, 31.02], [-0.74, 1.77, 30.85], [-7.34, 10.52, 30.4], [-7.02, 9.04, 29.91], [2.01, 2.31, 29.37]], "relaxed_positions_A": [[-2.29, 6.9, 6.97], [-0.36, 2.31, 6.95], [0.4, 6.92, 6.95], [-9.23, 9.23, 8.65], [0.0, 4.61, 8.64], [2.31, 4.6, 10.3], [-2.3, 4.63, 10.3], [-2.31, 6.92, 11.92], [-2.31, 2.31, 11.92], [0.0, 2.31, 13.55], [0.0, 6.92, 13.55], [-9.23, 9.23, 15.18], [0.0, 4.62, 15.18], [2.31, 4.62, 16.81], [-2.31, 4.62, 16.81], [-6.92, 11.54, 18.44], [-2.31, 2.31, 18.44], [0.0, 2.31, 20.08], [0.0, 6.92, 20.08], [-9.23, 9.23, 21.71], [0.0, 4.62, 21.71], [2.3, 4.61, 23.35], [-2.29, 4.65, 23.32], [-6.91, 11.56, 25.05], [-2.3, 2.34, 24.94], [-0.04, 1.97, 26.69], [0.05, 7.38, 26.69], [-0.03, 4.68, 26.95], [-6.9, 11.52, 6.97], [-4.98, 6.92, 6.95], [-4.21, 11.54, 6.95], [-4.61, 4.61, 8.65], [-4.61, 9.23, 8.64], [-2.3, 9.22, 10.3], [-6.92, 9.24, 10.3], [-6.92, 11.54, 11.92], [-6.92, 6.92, 11.92], [-4.62, 6.92, 13.55], [-4.62, 11.54, 13.55], [-4.62, 4.62, 15.18], [-4.62, 9.23, 15.18], [-2.31, 9.23, 16.81], [-6.92, 9.23, 16.81], [-2.31, 6.92, 18.44], [-2.31, 11.54, 18.44], [-4.62, 6.92, 20.08], [-4.62, 11.54, 20.08], [-4.62, 4.62, 21.71], [-4.62, 9.23, 21.71], [-2.33, 9.24, 23.32], [-6.92, 9.27, 23.34], [-2.29, 6.95, 24.99], [-2.36, 11.56, 24.94], [-4.66, 6.48, 26.59], [-4.58, 11.87, 26.8], [-4.58, 9.16, 26.96], [-3.23, 7.65, 49.11], [-5.76, 7.74, 48.57], [-6.81, 7.89, 47.7], [-4.27, 7.46, 48.12], [-4.42, 5.96, 47.55], [-2.55, 11.42, 46.92], [-4.23, 8.31, 46.8], [-1.89, 8.34, 46.42], [-3.21, 8.5, 45.81], [-3.6, 11.22, 45.78], [-3.36, 9.83, 45.2], [-3.31, 7.51, 44.72], [-0.35, 9.16, 44.65], [-5.73, 7.57, 44.22], [-7.04, 7.75, 43.6], [-4.34, 7.36, 43.6], [-4.13, 5.98, 42.97], [-2.56, 11.35, 42.55], [-4.21, 8.4, 42.48], [-1.88, 8.36, 42.05], [-3.2, 8.52, 41.43], [-3.58, 11.21, 41.43], [-3.36, 9.83, 40.81], [-3.33, 7.51, 40.39], [-0.36, 9.17, 40.32], [-5.73, 7.59, 39.88], [-7.04, 7.75, 39.27], [-4.35, 7.36, 39.26], [-4.13, 5.98, 38.64], [-2.56, 11.35, 38.22], [-4.21, 8.4, 38.15], [-1.88, 8.36, 37.72], [-3.2, 8.52, 37.1], [-3.58, 11.21, 37.1], [-3.36, 9.83, 36.48], [-3.33, 7.51, 36.06], [-0.36, 9.17, 35.98], [-5.73, 7.59, 35.55], [-7.04, 7.76, 34.94], [-4.35, 7.38, 34.93], [-4.15, 5.99, 34.3], [-2.54, 11.37, 33.88], [-4.19, 8.42, 33.82], [-1.87, 8.37, 33.34], [-3.21, 8.52, 32.73], [-3.56, 11.2, 32.74], [-3.35, 9.84, 32.12], [-3.39, 7.48, 31.77], [-0.3, 9.18, 31.62], [-5.74, 7.28, 30.99], [-6.88, 7.98, 30.82], [-4.23, 7.43, 30.45], [-3.9, 5.96, 30.0], [-4.03, 8.51, 29.51], [-0.15, 4.58, 49.11], [-2.68, 4.67, 48.57], [-3.73, 4.81, 47.7], [-1.19, 4.39, 48.12], [-1.34, 2.88, 47.55], [0.53, 8.34, 46.92], [-1.15, 5.23, 46.8], [1.19, 5.26, 46.42], [-0.14, 5.42, 45.81], [-0.52, 8.14, 45.78], [-0.28, 6.75, 45.2], [-0.23, 4.44, 44.72], [2.73, 6.08, 44.65], [-2.65, 4.49, 44.22], [-3.96, 4.67, 43.6], [-1.27, 4.29, 43.6], [-1.06, 2.9, 42.97], [0.52, 8.28, 42.55], [-1.13, 5.32, 42.48], [1.19, 5.28, 42.05], [-0.12, 5.44, 41.43], [-0.5, 8.13, 41.43], [-0.29, 6.75, 40.81], [-0.25, 4.43, 40.39], [2.72, 6.09, 40.32], [-2.65, 4.51, 39.88], [-3.96, 4.67, 39.27], [-1.27, 4.29, 39.26], [-1.06, 2.9, 38.64], [0.52, 8.28, 38.22], [-1.13, 5.32, 38.15], [1.19, 5.28, 37.72], [-0.12, 5.44, 37.1], [-0.5, 8.13, 37.1], [-0.29, 6.75, 36.48], [-0.25, 4.43, 36.06], [2.72, 6.09, 35.98], [-2.65, 4.51, 35.55], [-3.96, 4.69, 34.94], [-1.27, 4.3, 34.92], [-1.07, 2.91, 34.3], [0.53, 8.29, 33.88], [-1.13, 5.33, 33.8], [1.19, 5.27, 33.34], [-0.14, 5.43, 32.71], [-0.49, 8.13, 32.75], [-0.29, 6.76, 32.12], [-0.31, 4.42, 31.72], [2.77, 6.06, 31.63], [-2.68, 4.18, 31.03], [-3.81, 4.9, 30.84], [-1.19, 4.29, 30.43], [-0.87, 2.82, 30.01], [-1.03, 5.26, 29.36], [-6.31, 10.73, 49.11], [0.39, 1.59, 48.57], [-0.65, 1.74, 47.7], [-7.35, 10.54, 48.12], [-7.5, 9.04, 47.55], [3.61, 5.26, 46.92], [1.92, 2.16, 46.8], [-4.96, 11.42, 46.42], [-6.29, 11.57, 45.81], [2.56, 5.07, 45.78], [2.79, 3.68, 45.2], [-6.39, 10.59, 44.72], [-3.43, 12.24, 44.65], [0.43, 1.41, 44.22], [-0.88, 1.59, 43.6], [-7.42, 10.44, 43.6], [-7.21, 9.06, 42.97], [3.6, 5.2, 42.55], [1.95, 2.25, 42.48], [-4.96, 11.44, 42.05], [-6.27, 11.6, 41.43], [2.57, 5.05, 41.43], [2.79, 3.67, 40.81], [-6.4, 10.58, 40.39], [-3.44, 12.25, 40.32], [0.43, 1.44, 39.88], [-0.89, 1.6, 39.27], [-7.43, 10.44, 39.26], [-7.21, 9.06, 38.64], [3.6, 5.2, 38.22], [1.95, 2.25, 38.15], [-4.96, 11.44, 37.72], [-6.27, 11.6, 37.1], [2.57, 5.05, 37.1], [2.79, 3.67, 36.48], [-6.4, 10.58, 36.06], [-3.44, 12.25, 35.98], [0.43, 1.44, 35.55], [-0.89, 1.6, 34.94], [-7.43, 10.45, 34.93], [-7.22, 9.07, 34.3], [3.59, 5.2, 33.9], [1.97, 2.25, 33.82], [-4.94, 11.44, 33.33], [-6.28, 11.57, 32.72], [2.58, 5.02, 32.77], [2.79, 3.66, 32.12], [-6.46, 10.54, 31.75], [-3.36, 12.25, 31.61], [0.41, 1.08, 31.05], [-0.73, 1.77, 30.87], [-7.33, 10.5, 30.45], [-7.01, 9.04, 29.97], [2.06, 2.34, 29.49]], "largest_force_eV_per_A": 0.113}, "notes_on_the_results": {"warnings": ["InSb's bare levels, and so the dipole, are those of its partly filled plane, and may be far from a real surface's. So may the line-up, where the crystals hardly bond.", "r²SCAN inverts InSb's bands, at least with spin–orbit coupling, so its shifts are those of its p and s levels at Γ, which were told apart once beforehand. Its edges are less sure for that.", "BPO₄'s bare levels, and so the dipole, are those of its partly filled plane, and may be far from a real surface's. So may the line-up, where the crystals hardly bond.", "The joined cell has rearranged, moving an atom of In in InSb by 1.3 Å, and another search could end elsewhere.", "Alone, the slab of InSb has rearranged, moving an atom of In by 1.4 Å, much as in the joined cell. Its bare levels are that slab's, and the work is measured against it."]}, "run_times": ["structure search with the learned potential PET-MAD and D3 (218 atoms): 732 s on 16 vCPUs (Intel Xeon).", "r²SCAN+rVV10 potentials and edges of a bulk crystal in our DFT code, 2 runs (2 to 6 atoms): 5 to 7 s each on 16 vCPUs (AMD EPYC).", "HSE06 band edges of a bulk crystal in our DFT code, 2 runs (2 to 6 atoms): 6 to 7 s each on 16 vCPUs (AMD EPYC).", "r²SCAN+rVV10 relaxation of a slab in our DFT code, 7 runs (56 to 218 atoms): 119 to 4,061 s each on 16 vCPUs (Intel Xeon).", "r²SCAN+rVV10 single point of a slab in our DFT code, 5 runs (56 to 218 atoms): 65 to 579 s each on 16 vCPUs (Intel Xeon)."]}